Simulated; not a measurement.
{"material": "C2/c Lu₂SiO₅(11-1) on Pnma Sr₂Si(010)", "family": "junctions of semiconductors and insulators", "design": {"substrate": "Sr2Si", "film": "Lu2SiO5", "fit": 1}, "method": "One abrupt interface between two stoichiometric slabs in vacuum, at 0 K, with the film strained to the substrate. Indices are on the axes of each space group's standard setting. Each crystal was relaxed beforehand in r²SCAN+rVV10 in VASP. The learned potential PET-MAD ranked its faces and endings, and with D3 chose the arrangement, and but for magnetic metals and some other magnets set the film's thinning and inner displacements and each slab's far face, which DFT holds as they are. r²SCAN+rVV10 in our DFT code (PAW, 480 eV, dipole correction) relaxed up to 6 Å on each side of the interface, and the same atoms of each slab alone, for up to three pairs of endings. The values are those of the pair with the highest work of separation less the cost of its two cuts, which is the potential's less what the bare slabs gain in DFT. Band edges are those of the unstrained bulk crystals in HSE06, plus any spin–orbit shift from r²SCAN in VASP, lined up by the atoms' potentials in each slab's middle, and followed to the interface along any field there.", "check_against_measurements": {"summary": "The valence offsets were compared with published measurements on 103 pairs, whatever face was measured, and the conduction offsets on 40, many of them derived from measured gaps. They were 0.91 and 0.93 eV off (root mean square). Half of the valence offsets were within 0.38 eV, but 19 missed by over 1 eV, and the worst by 3.9 eV. Sorted afterwards, those with a face that is said to be made neutral by a partly filled plane, or with a warning of a field, did no better than predicting no change, and those with a gap of over 6 eV were about 1.2 eV off. The work and the dipole are unchecked. About a fifth of the library was added after this comparison: most of its magnets, ordered alloys and semimetals, every crystal of over 24 atoms, and those with Pr, Nd or a noble gas.", "properties": {"valence offset": {"bar": "missed, with a mean error in a change of 0.92 eV, against a bar of 0.35 and 1.76 for predicting no change", "least_change_taken_as_resolved": "0.95 eV"}, "conduction offset": {"bar": "missed, with a mean error in a change of 0.70 eV, against a bar of 0.35 and 1.42 for predicting no change", "least_change_taken_as_resolved": "0.95 eV"}}}, "known_limit": "Where our DFT code holds a lanthanide's 4f shell in the core, it uses pslibrary's PAW files with an added f projector. That projector was set by agreement with VASP, so a repeat in VASP isn't wholly independent.", "warnings": ["The 4f electrons of Lu are held in the core, as for a trivalent atom, by pslibrary's PAW files with an added f projector that was set by agreement with VASP.", "Only those faces of Lu₂SiO₅ that have small cells were tried, so it may have one of lower energy.", "Nothing tests how far the two crystals would react in time, or whether this interface could be grown. Other faces, endings or oxygen contents can give very different values."], "caution": "Some of these results are doubtful; see the notes after them.", "substrate": {"formula": "Sr2Si", "space_group": "Pnma", "lattice_lengths_A": [8.091, 5.12, 9.56], "face": "(010)", "cells_in_the_ending": 1, "outer_planes_before_relaxing": "Sr₄Si₂, Sr₄Si₂ at 2.6 Å", "on_the_relaxed_bare_face": "each element's outermost atom lies at a depth of 0.0 Å for Sr and 0.7 Å for Si", "hse06_gap_eV": 0.79, "r2scan_rvv10_gap_without_spin_orbit_coupling_eV": 0.59, "spin_orbit_coupling_included": true, "bare_ionisation_energy_eV": 3.14, "bare_electron_affinity_eV": 2.35}, "film": {"formula": "Lu2SiO5", "space_group": "C2/c", "lattice_lengths_A": [14.141, 6.564, 10.09], "face": "(11-1)", "cells_in_the_ending": 1, "outer_planes_before_relaxing": "LuO₂, LuSiO₃ at 0.9 Å, Lu₂O at 1.6 Å, O₂ at 2.0 Å (the cut goes through a plane of LuO₃, and leaves it partly filled, with LuO₂)", "on_the_relaxed_bare_face": "each element's outermost atom lies at a depth of 0.0 Å for O, 0.3 Å for Lu and 0.8 Å for Si", "note": "The lattice lengths are the unstrained crystal's, and the bare levels the strained film's.", "hse06_gap_eV": 6.52, "r2scan_rvv10_gap_without_spin_orbit_coupling_eV": 5.37, "spin_orbit_coupling_included": true, "bare_ionisation_energy_eV": 7.35, "bare_electron_affinity_eV": 0.83}, "fit": "1 cell of Lu₂SiO₅(11-1) on 1 of Sr₂Si(010), with [1-10] along [100], in 77.3 Å² and 182 atoms; the film is strained by +4.3% and +2.1% in the plane and −3.1% along its normal", "values": {"valence_offset_eV": -5.05, "conduction_offset_eV": 0.68, "work_of_separation_J_per_m2": 1.52, "shortest_distance_across_A": 2.46, "interface_dipole_eV": -0.85, "alignment": "straddling (type I), with the lower conduction edge in Sr₂Si and the higher valence edge in Sr₂Si"}, "standard_errors": {}, "definitions": {"valence_offset_eV": "The film's valence edge less the substrate's.", "conduction_offset_eV": "The film's conduction edge less the substrate's.", "work_of_separation_J_per_m2": "The energy to part the interface into two relaxed slabs, with the film still strained.", "shortest_distance_across_A": "The shortest distance between an atom of the substrate and one of the film.", "interface_dipole_eV": "How far joining raises the film's levels against the substrate's, from where a common vacuum level puts them."}, "search": ["the learned potential PET-MAD, with D3's dispersion, relaxed 32 placings, and has a work of separation of 1.64 J/m² for this one", "Sr₂Si ends, before relaxing and in one cell of its face, in Sr₄Si₂, Sr₄Si₂ at 2.6 Å", "Lu₂SiO₅ ends, before relaxing and in one cell of its face, in LuO₂, LuSiO₃ at 0.9 Å, Lu₂O at 1.6 Å, O₂ at 2.0 Å (the cut goes through a plane of LuO₃, and leaves it partly filled, with LuO₂)"], "other_endings": [], "bonding": "shortest distance across 2.46 Å (O–Sr, the film's atom first); contacts within 1.17 times their covalent radii and 0.7 Å of both atoms' shortest: O–Sr 7.8 per nm² at 2.46–2.64 Å, Lu–Si 2.6 per nm² at 2.77–2.81 Å", "structure": {"cell_A": [[8.091, 0.0, 0.0], [0.0, 9.56, 0.0], [0.0, 0.0, 57.6]], "symbols": "Sr Sr Sr Sr Si Si Sr Sr Sr Sr Si Si Sr Sr Sr Sr Si Si Sr Sr Sr Sr Si Si Sr Sr Sr Sr Si Si Sr Sr Sr Sr Si Si Sr Sr Sr Sr Si Si Sr Sr Sr Sr Si Si Sr Sr Sr Sr Si Si O O Lu O O Lu O Si O Lu Lu O O O Si O O Si O O O Lu Lu O Si O Lu O O Lu O O O O Lu O O Lu O Si O Lu Lu O O O Si O O Si O O O Lu Lu O Si O Lu O O Lu O O O O Lu O O Lu O Si O Lu Lu O O O Si O O Si O O O Lu Lu O Si O Lu O O Lu O O O O Lu O O Lu O Si O Lu Lu O O O Si O O Si O O O Lu Lu O Si O Lu O O Lu O O", "substrate_atoms": 54, "positions_from_the_learned_potential_A": [[3.79, 6.46, 7.7], [7.84, 7.87, 7.7], [3.05, 1.13, 6.98], [7.1, 3.64, 6.98], [2.04, 3.92, 7.58], [6.08, 0.85, 7.58], [4.25, 3.1, 9.9], [0.2, 1.67, 9.89], [5.21, 8.85, 10.02], [1.17, 5.48, 10.03], [6.1, 5.74, 9.82], [2.06, 8.59, 9.83], [3.89, 6.46, 12.53], [7.94, 7.88, 12.53], [2.82, 0.74, 12.53], [6.86, 4.04, 12.53], [1.99, 3.8, 12.53], [6.04, 0.98, 12.53], [4.2, 3.1, 15.09], [0.15, 1.68, 15.09], [5.27, 8.82, 15.09], [1.23, 5.52, 15.09], [6.1, 5.76, 15.09], [2.05, 8.58, 15.09], [3.89, 6.46, 17.65], [7.94, 7.88, 17.65], [2.82, 0.74, 17.65], [6.86, 4.04, 17.65], [1.99, 3.8, 17.65], [6.04, 0.98, 17.65], [4.2, 3.1, 20.21], [0.15, 1.68, 20.21], [5.27, 8.82, 20.21], [1.23, 5.52, 20.21], [6.1, 5.76, 20.21], [2.05, 8.58, 20.21], [3.89, 6.46, 22.77], [7.94, 7.88, 22.77], [2.82, 0.74, 22.77], [6.86, 4.04, 22.77], [1.99, 3.8, 22.77], [6.04, 0.98, 22.77], [4.2, 2.97, 25.35], [0.11, 1.66, 25.28], [5.28, 8.7, 25.34], [1.21, 5.63, 25.47], [6.1, 5.66, 25.44], [2.04, 8.59, 25.22], [4.03, 5.78, 28.04], [7.17, 8.53, 28.84], [2.65, 0.39, 27.9], [7.15, 4.02, 28.01], [2.07, 3.49, 27.86], [5.84, 1.26, 27.43], [1.72, 5.9, 50.62], [4.25, 1.28, 50.54], [1.12, 7.96, 50.31], [4.63, 4.03, 50.0], [2.24, 2.98, 49.76], [3.79, 5.96, 49.84], [8.06, 0.17, 49.95], [3.81, 2.64, 49.79], [2.96, 8.12, 49.42], [0.94, 4.44, 49.11], [4.74, 9.43, 49.07], [5.66, 7.21, 49.2], [0.28, 7.23, 48.54], [7.82, 2.58, 48.52], [8.0, 0.94, 48.54], [4.21, 2.15, 48.21], [2.66, 5.56, 48.12], [6.84, 6.72, 48.16], [7.04, 5.09, 48.07], [6.54, 0.51, 47.79], [1.21, 0.51, 47.61], [2.04, 7.98, 47.23], [6.03, 3.09, 47.33], [3.84, 9.14, 47.03], [3.06, 5.05, 46.61], [6.57, 7.29, 46.67], [2.91, 1.6, 46.57], [4.63, 4.75, 46.47], [2.13, 3.72, 46.41], [5.7, 9.2, 45.89], [2.5, 6.33, 45.77], [4.89, 1.75, 45.63], [6.98, 3.54, 45.42], [1.35, 8.6, 45.25], [6.2, 5.7, 45.19], [1.62, 1.62, 44.68], [7.24, 0.54, 44.59], [0.88, 3.76, 44.58], [5.11, 7.5, 44.52], [0.73, 0.28, 44.4], [8.06, 5.75, 44.06], [5.9, 2.24, 43.83], [1.76, 6.96, 43.79], [2.61, 4.8, 43.56], [5.42, 4.73, 43.34], [4.87, 0.17, 43.15], [5.01, 8.11, 43.01], [1.12, 9.36, 42.88], [7.82, 3.09, 42.87], [3.93, 4.33, 42.73], [4.07, 2.71, 42.6], [3.52, 7.72, 42.41], [6.33, 7.65, 42.18], [7.19, 5.49, 41.96], [3.04, 0.65, 41.92], [0.88, 6.7, 41.69], [0.12, 2.6, 41.35], [3.83, 4.94, 41.23], [8.06, 8.69, 41.17], [1.71, 2.34, 41.15], [7.32, 1.27, 41.08], [2.74, 6.75, 40.55], [7.6, 3.85, 40.5], [1.96, 8.91, 40.33], [4.07, 1.11, 40.12], [6.52, 6.17, 39.95], [3.29, 3.27, 39.9], [6.8, 8.75, 39.38], [4.32, 7.67, 39.3], [6.06, 1.33, 39.28], [2.2, 5.08, 39.22], [5.91, 7.42, 39.1], [5.14, 3.32, 38.77], [2.99, 9.37, 38.54], [6.94, 4.53, 38.5], [7.79, 2.38, 38.27], [2.51, 2.3, 38.05], [1.95, 7.31, 37.85], [2.1, 5.69, 37.72], [6.3, 6.94, 37.58], [4.91, 0.66, 37.58], [1.02, 1.91, 37.44], [1.16, 0.29, 37.3], [0.61, 5.29, 37.11], [3.42, 5.22, 36.89], [4.27, 3.07, 36.66], [0.13, 7.79, 36.62], [6.06, 4.27, 36.39], [5.3, 0.18, 36.06], [0.92, 2.52, 35.93], [5.15, 6.27, 35.88], [6.88, 9.48, 35.86], [4.41, 8.4, 35.78], [7.92, 4.32, 35.25], [4.69, 1.42, 35.21], [7.12, 6.47, 34.95], [1.14, 8.23, 34.78], [3.57, 3.72, 34.58], [0.34, 0.83, 34.65], [3.93, 6.31, 33.92], [1.42, 5.27, 33.91], [3.14, 8.44, 33.98], [7.47, 2.66, 33.86], [3.0, 4.97, 33.72], [2.18, 0.89, 33.45], [0.07, 6.92, 33.12], [4.01, 2.04, 33.21], [4.84, 9.46, 32.91], [7.62, 9.44, 32.72], [7.03, 4.89, 32.51], [7.16, 3.26, 32.39], [3.32, 4.5, 32.17], [1.99, 8.01, 32.15], [6.15, 9.09, 32.01], [6.31, 7.46, 31.79], [5.67, 2.76, 31.96], [0.25, 2.74, 31.36], [1.36, 0.66, 31.49], [5.15, 5.59, 31.47], [3.05, 1.92, 30.99], [2.08, 7.33, 30.65], [6.1, 0.3, 30.59], [1.84, 4.0, 30.6], [3.57, 6.82, 30.26], [1.04, 6.07, 30.74], [4.97, 2.2, 29.95], [1.49, 8.64, 29.79], [5.4, 4.44, 29.73]], "relaxed_positions_A": [[3.79, 6.46, 7.7], [7.84, 7.87, 7.7], [3.05, 1.13, 6.98], [7.1, 3.64, 6.98], [2.04, 3.92, 7.58], [6.08, 0.85, 7.58], [4.25, 3.1, 9.9], [0.2, 1.67, 9.89], [5.21, 8.85, 10.02], [1.17, 5.48, 10.03], [6.1, 5.74, 9.82], [2.06, 8.59, 9.83], [3.89, 6.46, 12.53], [7.94, 7.88, 12.53], [2.82, 0.74, 12.53], [6.86, 4.04, 12.53], [1.99, 3.8, 12.53], [6.04, 0.98, 12.53], [4.2, 3.1, 15.09], [0.15, 1.68, 15.09], [5.27, 8.82, 15.09], [1.23, 5.52, 15.09], [6.1, 5.76, 15.09], [2.05, 8.58, 15.09], [3.89, 6.46, 17.65], [7.94, 7.88, 17.65], [2.82, 0.74, 17.65], [6.86, 4.04, 17.65], [1.99, 3.8, 17.65], [6.04, 0.98, 17.65], [4.2, 3.1, 20.21], [0.15, 1.68, 20.21], [5.27, 8.82, 20.21], [1.23, 5.52, 20.21], [6.1, 5.76, 20.21], [2.05, 8.58, 20.21], [3.89, 6.46, 22.77], [7.94, 7.88, 22.77], [2.82, 0.74, 22.77], [6.86, 4.04, 22.77], [1.99, 3.8, 22.77], [6.04, 0.98, 22.77], [4.19, 2.97, 25.3], [0.11, 1.64, 25.28], [5.29, 8.68, 25.34], [1.21, 5.62, 25.46], [6.1, 5.63, 25.44], [2.06, 8.58, 25.25], [4.04, 5.84, 28.03], [7.18, 8.58, 28.8], [2.7, 0.38, 27.9], [7.16, 4.04, 28.03], [2.11, 3.5, 27.91], [5.8, 1.3, 27.43], [1.75, 5.94, 50.54], [4.28, 1.32, 50.46], [1.15, 8.0, 50.23], [4.66, 4.07, 49.92], [2.27, 3.02, 49.67], [3.82, 6.0, 49.76], [8.09, 0.21, 49.87], [3.84, 2.68, 49.7], [2.99, 8.16, 49.34], [0.97, 4.47, 49.03], [4.77, 9.47, 48.99], [5.69, 7.25, 49.11], [0.31, 7.27, 48.46], [7.85, 2.62, 48.44], [8.03, 0.98, 48.45], [4.24, 2.19, 48.13], [2.69, 5.59, 48.04], [6.87, 6.75, 48.08], [7.07, 5.13, 47.98], [6.57, 0.55, 47.7], [1.24, 0.54, 47.53], [2.07, 8.02, 47.15], [6.06, 3.13, 47.25], [3.87, 9.18, 46.95], [3.09, 5.09, 46.53], [6.6, 7.33, 46.59], [2.94, 1.64, 46.48], [4.66, 4.79, 46.38], [2.16, 3.76, 46.33], [5.73, 9.23, 45.81], [2.53, 6.37, 45.69], [4.92, 1.79, 45.55], [7.01, 3.58, 45.33], [1.38, 8.64, 45.16], [6.23, 5.73, 45.11], [1.65, 1.66, 44.59], [7.26, 0.58, 44.51], [0.91, 3.79, 44.5], [5.14, 7.54, 44.44], [0.76, 0.32, 44.32], [8.09, 5.79, 43.98], [5.93, 2.27, 43.75], [1.79, 7.0, 43.71], [2.64, 4.84, 43.48], [5.45, 4.77, 43.26], [4.9, 0.21, 43.07], [5.04, 8.15, 42.93], [1.15, 9.4, 42.79], [7.85, 3.13, 42.79], [3.96, 4.37, 42.65], [4.1, 2.75, 42.52], [3.55, 7.75, 42.32], [6.36, 7.69, 42.1], [7.22, 5.53, 41.87], [3.07, 0.69, 41.83], [0.91, 6.74, 41.6], [0.15, 2.64, 41.27], [3.86, 4.98, 41.15], [8.09, 8.73, 41.09], [1.74, 2.38, 41.07], [7.35, 1.31, 41.0], [2.77, 6.79, 40.47], [7.63, 3.88, 40.42], [1.99, 8.95, 40.25], [4.1, 1.15, 40.04], [6.55, 6.21, 39.87], [3.32, 3.31, 39.82], [6.83, 8.79, 39.3], [4.35, 7.71, 39.21], [6.09, 1.37, 39.2], [2.23, 5.11, 39.14], [5.94, 7.46, 39.02], [5.17, 3.36, 38.68], [3.02, 9.41, 38.45], [6.97, 4.57, 38.42], [7.82, 2.41, 38.19], [2.54, 2.34, 37.96], [1.98, 7.35, 37.77], [2.13, 5.73, 37.64], [6.33, 6.97, 37.5], [4.94, 0.7, 37.5], [1.05, 1.95, 37.35], [1.19, 0.33, 37.22], [0.64, 5.33, 37.03], [3.45, 5.26, 36.8], [4.3, 3.1, 36.58], [0.16, 7.82, 36.54], [6.09, 4.31, 36.31], [5.33, 0.22, 35.97], [0.95, 2.56, 35.85], [5.18, 6.3, 35.79], [6.91, 9.52, 35.77], [4.44, 8.44, 35.7], [7.95, 4.36, 35.17], [4.72, 1.46, 35.12], [7.16, 6.51, 34.93], [1.16, 8.26, 34.75], [3.6, 3.74, 34.56], [0.36, 0.85, 34.57], [3.94, 6.34, 33.91], [1.44, 5.29, 33.9], [3.14, 8.48, 33.93], [7.47, 2.67, 33.87], [3.02, 4.99, 33.7], [2.2, 0.91, 33.43], [0.09, 6.93, 33.06], [4.0, 2.06, 33.13], [4.83, 9.49, 32.89], [7.64, 9.49, 32.69], [7.01, 4.89, 32.56], [7.15, 3.26, 32.4], [3.37, 4.51, 32.16], [2.0, 8.04, 32.18], [6.15, 9.13, 31.99], [6.33, 7.48, 31.83], [5.68, 2.74, 31.94], [0.28, 2.76, 31.41], [1.37, 0.68, 31.46], [5.16, 5.63, 31.46], [3.06, 1.95, 31.05], [2.09, 7.33, 30.69], [6.07, 0.32, 30.57], [1.86, 3.99, 30.63], [3.58, 6.8, 30.32], [1.06, 6.07, 30.88], [4.95, 2.27, 29.93], [1.52, 8.65, 29.84], [5.42, 4.47, 29.77]], "largest_force_eV_per_A": 0.034}, "notes_on_the_results": {"warnings": ["The slab of Lu₂SiO₅ carries a field, by which its levels are put 0.16 eV lower at the interface than in its middle. The values are less sure for that.", "In the slab of Lu₂SiO₅, the elements' potentials have shifted from the bulk's by amounts that differ by 0.30 eV, and their mean places its edges.", "Lu₂SiO₅'s bare levels, and so the dipole, are those of its partly filled plane, and may be far from a real surface's. So may the line-up, where the crystals hardly bond.", "The joined cell has rearranged, moving an atom of Sr in Sr₂Si by 1.4 Å and an atom of O in Lu₂SiO₅ by 1.2 Å, and another search could end elsewhere."]}, "run_times": ["structure search with the learned potential PET-MAD and D3 (182 atoms): 483 s on 16 vCPUs (AMD EPYC).", "r²SCAN+rVV10 potentials and edges of a bulk crystal in our DFT code (12 atoms): 6 s on 16 vCPUs (AMD EPYC).", "HSE06 band edges of a bulk crystal in our DFT code (12 atoms): 10 s on 16 vCPUs (AMD EPYC).", "r²SCAN+rVV10 potentials and edges of a bulk crystal in our DFT code (32 atoms): 26 s on 16 vCPUs (AMD EPYC).", "HSE06 band edges of a bulk crystal in our DFT code (32 atoms): 62 s on 60 vCPUs (AMD EPYC).", "r²SCAN+rVV10 relaxation of a slab in our DFT code, 3 runs (54 to 182 atoms): 92 to 2,805 s each on 16 vCPUs (AMD EPYC).", "r²SCAN+rVV10 single point of a slab in our DFT code, 3 runs (54 to 182 atoms): 67 to 1,542 s each on 16 vCPUs (AMD EPYC, Intel Xeon)."]}